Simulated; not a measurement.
{"reaction": "Zn(C2H5)2 + CH3 → Zn(C2H4)(C2H5) + CH4", "what": "Abstraction in the gas: CH3 takes H from C.", "about": "One reaction of two uncharged molecules in the gas. The first is a precursor for atomic layer or chemical vapour deposition, a fragment of one or the product of its earlier exchanges, and the other a co-reactant, etchant, by-product or radical that it may meet. Such reactions run where doses overlap, and are only analogues of those on a surface. The reaction was listed by rule, so the same pair may react faster in another way, and its molecules may never have been made. Each is taken as a monomer, though some, such as BH3 and many of Al's, dimerise. Formulas show which atoms are joined, and no multiple bonds.", "method": {"program": "PySCF 2.15.1, in Gaussian basis sets with density fitting. Elements beyond Kr have scalar-relativistic core potentials, and lighter ones no relativity.", "search": "The learned potential OrbMol-v2 searched each molecule's shapes, conformers and spins. It sought the path from random guesses with the bonds half made, and by drawing the free molecules together, and followed each saddle down on both sides. Isomers of one complex are taken to interconvert freely.", "structures": "The lowest few forms of each molecule and the lowest path's saddles were relaxed in ωB97X-D3(BJ), in def2-TZVP with def2-SVP on C and H. So were that path's intermediates, and the reactants' complex and the deepest one where the potential binds them by over 34 kJ/mol, in one whole spin. That functional also gave the harmonic vibrations (by finite differences), the dipoles, the Mayer bond orders and the Hirshfeld charges, whose free atoms are spherical, spin-restricted Hartree–Fock ones.", "energies": "Single points on those structures in def2-TZVPD, with no counterpoise correction. ωB97M-V is the main method, and each molecule has the spin that is lowest in it. Open shells are unrestricted, and so is a singlet saddle, pair's complex or molecule with a partly filled d shell, where ωB97X-D3(BJ) finds that lower. Those states were tested for stability only in that functional, from which the others start. The d⁰ molecules of Cr, Ru and Os were tested too, unless a doubt says otherwise, but are taken as open shells only where all four functionals prefer that by 8 kJ/mol or more, since exact exchange favours it. Other singlet molecules are restricted and untested. r²SCAN has no exact exchange, and usually puts barriers too low. Spin–orbit coupling is left out, but for the levels of free O, OH and halogen atoms, which are from separate first-order PBE0 runs in our DFT code.", "CCSD(T)": "On restricted Hartree–Fock orbitals with a frozen core, in def2-TZVPP, plus MP2's change on going to def2-QZVPP. It isn't extrapolated to a complete basis. Transition metals' outer s and p shells, and the d shells of Ga to Br and In to I, are correlated in these valence bases with no counterpoise correction, which overbinds their saddles and complexes (by up to 26 kJ/mol, or 39%, in a few tests in MP2).", "thermal_terms": "Ideal gases at 1 bar, of rigid rotors with unscaled harmonic vibrations, each in one conformer. The entropy of modes under about 100 cm⁻¹ is damped by Grimme's formula. All the methods share these terms.", "rates": "Transition-state theory from the free reactants over each saddle, with Eckart's tunnelling. That is in series with their meeting, as hard spheres 5 Å across, and with the products' parting, by detailed balance with such a meeting (or for a single product, with its falling apart at kT/h). They're forward rates, in the limit of high pressure, with any complex in a steady state. An error of 10 kJ/mol changes one eightfold at 300 °C. The shared entropies' error can be tenfold too, and isn't in the spread."}, "known_errors": ["Against measurements on small molecules, ωB97M-V missed three of our five marks. Its reaction enthalpies are off by 7 kJ/mol on average (8%) in 27 cases with no transition metal, which passed, and by 20 (24%) in 14 with one, which missed. Its 16 rates of abstraction are off threefold on average, which passed. Its 12 other rates are off twentyfold, and their changes between like cases by 106%, which missed. The worst are its only two of transition metals: Ti(NMe2)4 with NH3 is ten million times too slow, for no known reason, and Fe(CO)4 with H2, which changes spin, 20,000 times too fast. Its 20 activation energies are off by 7 kJ/mol (42%), which missed. In that order CCSD(T), which lacks that Ti case, is off by 6%, 16%, elevenfold, eightfold and 21%. Four more cases have no calculated rate. Nearly all the rates are of silanes and germanes, and none is of Mo, W, Ru, Rh or Ir, nor of an exchange between centres, a silylation, an addition to an oxo or a transfer of O.", "In 47 random cases with a rate, most of them small, a separate search from other random starts gave one over ten times higher in 1 (2%), by 300,000 times, and over ten times lower in 2.", "DFT refines only the potential's lowest saddle for a stage, unless that fails. "], "molecules": {"Zn(C2H5)2": {"spin": "singlet", "reacting_bonds": ["C–H 1.10 Å, order 0.98"], "charges_e": ["Zn +0.48", "C -0.14"], "dipole_D": 0.13, "symmetry_number": 2}, "CH3": {"spin": "doublet", "dipole_D": 0.0, "symmetry_number": 6}, "Zn(C2H4)(C2H5)": {"spin": "doublet", "charges_e": ["Zn +0.46"], "dipole_D": 0.28, "symmetry_number": 1}, "CH4": {"spin": "singlet", "reacting_bonds": ["C–H 1.10 Å, order 1.00"], "dipole_D": 0.0, "symmetry_number": 12}}, "reaction_enthalpy_at_298_K_kJ_mol": {"ωB97M-V": -49.9, "PW6B95-D3(BJ)": -57.5, "PBE0-D3(BJ)": -51.5, "r²SCAN-D4": -52.2, "CCSD(T)": -46.6, "range": "10.9 kJ/mol, 21% of their mean size", "signs": "agree"}, "of_which_zero_point_kJ_mol": 2.3, "reaction_entropy_at_298_K_J_mol_K": -6.5, "ωB97M-V_reaction_free_energy_at_1_bar_kJ_mol": {"100 °C": -47.5, "200 °C": -46.8, "300 °C": -46.1, "400 °C": -45.4}, "paths": [{"whole_spin": "doublet", "tries": 224, "path": "The lowest found. A lower one may exist.", "stages": [{"saddle_between": "the reactants' complex and the products' complex, by descents on the potential, whose saddle is like this one", "imaginary_mode_cm-1": "1648i", "enthalpy_over_the_free_reactants_at_298_K_kJ_mol": {"ωB97M-V": 42.6, "PW6B95-D3(BJ)": 30.5, "PBE0-D3(BJ)": 25.6, "r²SCAN-D4": 24.9, "CCSD(T)": 44.9, "range": "20.0 kJ/mol, 59% of their mean size", "signs": "agree"}, "of_which_zero_point_kJ_mol": -3.3, "entropy_at_298_K_J_mol_K": -124.4, "parting": ["C–H 1.29 Å, order 0.58"], "forming": ["C–H 1.42 Å, order 0.48"], "charge_on_the_first_reactants_atoms_e": 0.04, "spin_on_them": 0.47, "structure_Å": "Zn 0.00 0.00 0.00; C -1.55 -0.95 0.71; H -2.34 -0.96 -0.06; H -1.96 -0.37 1.55; C -1.27 -2.39 1.18; H -0.89 -3.02 0.36; H -0.51 -2.43 1.98; H -2.17 -2.89 1.57; C 1.57 0.92 -0.74; H 2.21 1.25 0.09; H 1.23 1.84 -1.25; C 2.34 0.03 -1.70; H 2.80 -0.86 -1.23; H 3.36 0.68 -2.15; H 1.80 -0.26 -2.61; C 4.46 1.46 -2.61; H 5.09 0.76 -3.17; H 4.92 1.83 -1.69; H 4.01 2.24 -3.23"}], "lowest_complexes_found": [{"what": "the reactants' complex", "enthalpy_over_the_free_reactants_at_298_K_kJ_mol": {"ωB97M-V": -11.9, "PW6B95-D3(BJ)": -14.7, "PBE0-D3(BJ)": -14.4, "r²SCAN-D4": -18.1, "range": "6.2 kJ/mol, 42% of their mean size", "signs": "agree"}, "entropy_at_298_K_J_mol_K": -127.2, "parting": ["C–H 1.10 Å, order 0.97"], "forming": ["C–H 2.96 Å, order 0.00"], "other_bonds_between_the_two": ["Zn–C 2.56 Å, order 0.25"], "charge_on_the_first_reactants_atoms_e": -0.07, "spin_on_them": 0.17}]}], "rates": {"°C": [100, 200, 300, 400], "log10_rate_constant_cm3_per_molecule_and_s": {"ωB97M-V": [-18.1, -17.1, -16.4, -15.8], "PW6B95-D3(BJ)": [-16.5, -15.8, -15.3, -14.9], "PBE0-D3(BJ)": [-15.8, -15.3, -14.9, -14.5], "r²SCAN-D4": [-15.7, -15.2, -14.8, -14.5], "CCSD(T)": [-18.4, -17.4, -16.6, -16.0], "range": [2.7, 2.2, 1.8, 1.5]}, "ωB97M-V_log10_chance_per_collision": [-8.9, -7.9, -7.3, -6.7], "ωB97M-V_limited_at_300_°C_by": "a saddle", "ωB97M-V_tunnelling_factor_at_the_highest_saddle": [7.6, 3.2, 2.2, 1.8]}, "run_times": ["search over shapes, conformers and spins, with the learned potential OrbMol-v2, 4 runs (4 to 15 atoms): 9 to 35 s each on 4 vCPUs (AMD EPYC, Intel Xeon).", "ωB97X-D3(BJ) relaxations and vibrations, and single points in four functionals, in PySCF (15 atoms): 303 s on 8 vCPUs (AMD EPYC).", "ωB97X-D3(BJ) relaxations and vibrations, and single points in four functionals, in PySCF, 3 runs (4 to 14 atoms): 15 to 999 s each on 4 vCPUs (AMD EPYC, Intel Xeon).", "search for a reaction's path, with the learned potential OrbMol-v2, 2 runs (19 atoms): 243 to 398 s each on 16 vCPUs (AMD EPYC, Intel Xeon).", "ωB97X-D3(BJ) saddle search and vibrations, and single points in four functionals, in PySCF (19 atoms): 742 s on 8 vCPUs (AMD EPYC).", "ωB97X-D3(BJ) relaxation of a complex, its vibrations, and single points in four functionals, in PySCF (19 atoms): 792 s on 8 vCPUs (AMD EPYC).", "CCSD(T) in a triple-zeta basis, and MP2 in that and a quadruple-zeta one, in PySCF, 2 runs (14 to 19 atoms): 4,514 to 22,072 s each on 32 vCPUs (AMD EPYC).", "CCSD(T) in a triple-zeta basis, and MP2 in that and a quadruple-zeta one, in PySCF (15 atoms): 1,568 s on 16 vCPUs (AMD EPYC).", "CCSD(T) in a triple-zeta basis, and MP2 in that and a quadruple-zeta one, in PySCF, 2 runs (4 to 5 atoms): 7 to 11 s each on 4 vCPUs (AMD EPYC)."]}